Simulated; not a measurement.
{"material": "P4₂/n Nb₃Si(110) on P2₁ Te₂O₅(001)", "family": "metals on semiconductors and insulators", "design": {"substrate": "Te2O5", "film": "Nb3Si", "fit": 1}, "method": "One abrupt interface between two stoichiometric slabs in vacuum, at 0 K, with the film strained to the substrate. Indices are on the axes of each space group's standard setting. Each crystal was relaxed beforehand in r²SCAN+rVV10 in VASP. The learned potential PET-MAD ranked its faces and endings, and with D3 chose the arrangement, and but for magnetic metals and some other magnets set the film's thinning and inner displacements and each slab's far face, which DFT holds as they are. r²SCAN+rVV10 in our DFT code (PAW, 480 eV, dipole correction) relaxed up to 6 Å on each side of the interface, and the same atoms of each slab alone, for up to three pairs of endings. The values are those of the pair with the highest work of separation less the cost of its two cuts, which is the potential's less what the bare slabs gain in DFT. Band edges are those of the unstrained bulk crystals in HSE06, plus any spin–orbit shift from r²SCAN in VASP, lined up by the atoms' potentials in each slab's middle, and followed to the interface along any field there.", "check_against_measurements": {"summary": "The barriers were compared with published measurements on 249 pairs, whatever face was measured and with a pair's two barriers related by its measured gap, and were 0.45 eV off for electrons and 0.53 for holes (root mean square), with the largest misses on wide gaps. Their differences between two substrates under one metal beat predicting none, though for electrons only narrowly without the gaps of over 5 eV, but those between two metals on one substrate didn't: they were 0.44 eV off against 0.38, though 70% of those measured at 0.2 eV or more had the right sign. The works were compared with those of 62 pairs, mostly from liquid drops on ceramics or glass and then raised by 28% (the median by which the solid metals' calculated surface energies exceed their liquids' measured surface tensions), and were 0.76 J/m² too high on average, most of all on nitrides, SiC and diamond, and their differences were worse than predicting none (1.04 against 0.54 J/m²). The dipole is unchecked. Where two metals' barriers were calculated to differ by 0.65 eV or more, the measured difference was typically a third of that, so a ranking of metals is the calculation's, and may not hold in real contacts. The 25 electron barriers that were calculated at 0.6 eV or less, with 1.5 eV or more for holes, were 0.5 eV too low on average. About a fifth of the library was added after this comparison: most of its magnets, ordered alloys and semimetals, every crystal of over 24 atoms, and those with Pr, Nd or a noble gas. Eleven electron barriers with those metals, seven of them Cr's, were then 0.77 eV off, or 0.43 without Cr on BN, which was 2.2 eV too low. Three more were stopped unfinished.", "properties": {"electron barrier": {"bar": "missed, with an error in a change of substrate of 0.63 eV, against a bar of 0.40 and 1.31 for predicting no change", "least_change_taken_as_resolved": "0.65 eV"}, "hole barrier": {"bar": "missed, with an error in a change of substrate of 0.80 eV, against a bar of 0.40 and 1.71 for predicting no change", "least_change_taken_as_resolved": "0.8 eV"}}, "failed": {"a barrier's change between two metals on one substrate": "an error of 0.44 eV, against a bar of 0.40 and 0.38 for predicting no change", "work of separation": "an error in a change of 1.04 J/m², against a bar of 0.45 and 0.54 for predicting no change"}}, "known_limit": "Against measurements of liquid metals on crystals with a gap, this method's works of separation did worse than predicting no change. They are those of ideal, clean faces, and can be many times the measured ones, above all on diamond, SiC and nitrides.", "warnings": ["Only those faces of Nb₃Si that have small cells were tried, so it may have one of lower energy.", "Nothing tests how far the two crystals would react in time, or whether this interface could be grown. Other faces, endings or oxygen contents can give very different values."], "caution": "Some of these results are doubtful; see the notes after them.", "substrate": {"formula": "Te2O5", "space_group": "P2_1", "lattice_lengths_A": [5.371, 4.681, 7.903], "face": "(001)", "cells_in_the_ending": 1, "outer_planes_before_relaxing": "O, Te at 0.8 Å, O₂ at 2.1 Å, O₂ at 3.0 Å (the cut goes through a plane of O₂, and leaves it partly filled, with O)", "on_the_relaxed_bare_face": "each element's outermost atom lies at a depth of 0.0 Å for O and 0.8 Å for Te", "hse06_gap_eV": 3.33, "r2scan_rvv10_gap_without_spin_orbit_coupling_eV": 2.56, "spin_orbit_coupling_included": true, "bare_ionisation_energy_eV": 8.29, "bare_electron_affinity_eV": 4.95}, "film": {"formula": "Nb3Si", "space_group": "P4_2/n", "lattice_lengths_A": [10.206, 10.206, 5.192], "face": "(110)", "cells_in_the_ending": 1, "outer_planes_before_relaxing": "Nb₆, Nb₂ at 0.3 Å, Nb₂ at 1.5 Å, Si₂ at 2.1 Å", "on_the_relaxed_bare_face": "each element's outermost atom lies at a depth of 0.0 Å for Nb and 2.1 Å for Si", "note": "The lattice lengths are the unstrained crystal's, and the bare levels the strained film's.", "bare_work_function_eV": 4.49}, "fit": "1 cell of Nb₃Si(110) on 3 of Te₂O₅(001), with [001] along [100], in 75.4 Å² and 190 atoms; the film is strained by +3.4% and −2.7% in the plane and −0.1% along its normal", "values": {"electron_barrier_eV": 0.49, "hole_barrier_eV": 2.85, "work_of_separation_J_per_m2": 4.39, "shortest_distance_across_A": 1.88, "interface_dipole_eV": -0.95}, "standard_errors": {}, "definitions": {"electron_barrier_eV": "The substrate's conduction edge less the Fermi level.", "hole_barrier_eV": "The Fermi level less the substrate's valence edge.", "work_of_separation_J_per_m2": "The energy to part the interface into two relaxed slabs, with the film still strained.", "shortest_distance_across_A": "The shortest distance between an atom of the substrate and one of the film.", "interface_dipole_eV": "How far joining raises the film's levels against the substrate's, from where a common vacuum level puts them."}, "search": ["the learned potential PET-MAD, with D3's dispersion, relaxed 80 placings of 3 pairs of endings, and has a work of separation of 4.64 J/m² for this one", "Te₂O₅ ends, before relaxing and in one cell of its face, in O, Te at 0.8 Å, O₂ at 2.1 Å, O₂ at 3.0 Å (the cut goes through a plane of O₂, and leaves it partly filled, with O)", "Nb₃Si ends, before relaxing and in one cell of its face, in Nb₆, Nb₂ at 0.3 Å, Nb₂ at 1.5 Å, Si₂ at 2.1 Å"], "other_endings": [], "bonding": "shortest distance across 1.88 Å (Nb–O, the film's atom first); contacts within 1.17 times their covalent radii and 0.7 Å of both atoms' shortest: Nb–O 17.2 per nm² at 1.88–2.20 Å, Nb–Te 4.0 per nm² at 2.68–2.95 Å", "structure": {"cell_A": [[0.0, 5.371, 0.0], [-14.042, 0.0, 0.0], [0.0, 0.0, 50.4]], "symbols": "O Te O O O O Te Te O O O O Te O O Te O O O O Te Te O O O O Te O O Te O O O O Te Te O O O O Te O O Te O O O O Te Te O O O O Te O O Te O O O O Te Te O O O O Te O O Te O O O O Te Te O O O O Te O O Te O O O O Te Te O O O O Te O O Te O O O O Te Te O O O O Te O O Te O O O O Te Te O O O O Te O Nb Nb Si Si Si Si Nb Nb Nb Nb Nb Nb Nb Nb Nb Nb Nb Nb Si Si Si Si Nb Nb Nb Nb Nb Nb Nb Nb Nb Nb Nb Nb Si Si Si Si Nb Nb Nb Nb Nb Nb Nb Nb Nb Nb Nb Nb Si Si Si Si Nb Nb Nb Nb Nb Nb Nb Nb Nb Nb", "substrate_atoms": 126, "positions_from_the_learned_potential_A": [[-7.6, 0.84, 6.73], [-9.09, 1.3, 7.62], [-8.41, 2.68, 8.85], [-8.94, 5.3, 9.0], [-6.36, 1.24, 9.82], [-6.29, 3.91, 9.85], [-7.53, 2.62, 10.53], [-5.21, 5.28, 10.68], [-8.63, 3.98, 11.35], [-8.69, 1.3, 11.37], [-6.57, 2.54, 12.19], [-6.04, 5.24, 12.37], [-7.01, 1.25, 13.55], [-5.37, 1.57, 14.39], [-7.71, 2.97, 14.48], [-9.35, 3.29, 15.32], [-8.38, 4.67, 16.5], [-8.92, 2.01, 16.68], [-6.3, 3.3, 17.48], [-6.31, 0.62, 17.52], [-7.53, 4.66, 18.15], [-5.19, 1.94, 18.35], [-8.65, 0.62, 18.98], [-8.64, 3.31, 19.01], [-6.58, 4.59, 19.82], [-6.04, 1.94, 20.0], [-7.01, 3.32, 21.18], [-5.37, 3.63, 22.01], [-7.71, 5.04, 22.11], [-9.35, 5.35, 22.95], [-8.55, 1.43, 24.14], [-8.88, 4.11, 24.36], [-6.4, 0.02, 25.04], [-6.34, 2.56, 24.9], [-7.59, 1.34, 25.73], [-5.42, 3.88, 25.98], [-8.44, 2.81, 26.67], [-8.68, 0.09, 26.74], [-6.48, 1.47, 27.47], [-5.06, 3.75, 29.1], [-7.83, 4.73, 29.68], [-4.43, 1.19, 29.65], [-2.92, 0.84, 6.73], [-4.41, 1.3, 7.62], [-3.73, 2.68, 8.85], [-4.26, 5.3, 9.0], [-1.68, 1.24, 9.82], [-1.61, 3.91, 9.85], [-2.85, 2.62, 10.53], [-0.53, 5.28, 10.68], [-3.95, 3.98, 11.35], [-4.0, 1.3, 11.37], [-1.89, 2.54, 12.19], [-1.36, 5.24, 12.37], [-2.33, 1.25, 13.55], [-0.69, 1.57, 14.39], [-3.03, 2.97, 14.48], [-4.67, 3.29, 15.32], [-3.7, 4.67, 16.5], [-4.24, 2.01, 16.68], [-1.62, 3.3, 17.48], [-1.63, 0.62, 17.52], [-2.85, 4.66, 18.15], [-0.5, 1.94, 18.35], [-3.97, 0.62, 18.98], [-3.96, 3.31, 19.01], [-1.9, 4.59, 19.82], [-1.36, 1.94, 20.0], [-2.33, 3.32, 21.18], [-0.69, 3.63, 22.01], [-3.03, 5.04, 22.11], [-4.67, 5.35, 22.95], [-3.67, 1.36, 24.17], [-4.29, 4.13, 24.44], [-1.67, 5.24, 25.15], [-1.46, 2.58, 25.11], [-2.76, 1.38, 25.79], [-0.39, 3.98, 25.92], [-3.88, 2.65, 26.63], [-3.83, 5.34, 26.86], [-1.8, 1.2, 27.6], [-1.36, 3.79, 27.62], [-2.6, 5.02, 28.34], [-1.21, 1.0, 30.58], [-12.28, 0.84, 6.73], [-13.77, 1.3, 7.62], [-13.09, 2.68, 8.85], [-13.62, 5.3, 9.0], [-11.04, 1.24, 9.82], [-10.97, 3.91, 9.85], [-12.21, 2.62, 10.53], [-9.89, 5.28, 10.68], [-13.31, 3.98, 11.35], [-13.37, 1.3, 11.37], [-11.25, 2.54, 12.19], [-10.72, 5.24, 12.37], [-11.69, 1.25, 13.55], [-10.05, 1.57, 14.39], [-12.39, 2.97, 14.48], [-14.03, 3.29, 15.32], [-13.06, 4.67, 16.5], [-13.6, 2.01, 16.68], [-10.98, 3.3, 17.48], [-10.99, 0.62, 17.52], [-12.21, 4.66, 18.15], [-9.87, 1.94, 18.35], [-13.33, 0.62, 18.98], [-13.32, 3.31, 19.01], [-11.26, 4.59, 19.82], [-10.72, 1.94, 20.0], [-11.69, 3.32, 21.18], [-10.05, 3.63, 22.01], [-12.39, 5.04, 22.11], [-14.03, 5.35, 22.95], [-13.06, 1.34, 24.25], [-13.5, 4.04, 24.27], [-11.06, 5.24, 25.2], [-10.85, 2.55, 25.26], [-12.17, 1.3, 25.91], [-9.83, 4.0, 26.03], [-13.23, 2.74, 26.71], [-13.44, 0.02, 26.71], [-11.34, 1.19, 27.65], [-10.67, 3.83, 27.72], [-11.74, 5.04, 28.98], [-9.79, 1.74, 30.28], [-7.61, 5.13, 43.67], [-0.58, 2.02, 43.67], [-9.71, 1.2, 43.66], [-2.69, 0.59, 43.66], [-5.55, 3.55, 43.16], [-12.57, 3.61, 43.17], [-9.95, 3.82, 42.97], [-2.92, 3.34, 42.98], [-5.08, 0.82, 42.76], [-12.1, 0.96, 42.76], [-7.59, 2.25, 42.35], [-0.57, 4.91, 42.35], [-7.2, 4.76, 41.04], [-0.18, 2.4, 41.04], [-9.72, 0.7, 41.01], [-2.7, 1.09, 41.01], [-4.77, 3.4, 40.64], [-11.79, 3.76, 40.64], [-9.27, 3.35, 40.53], [-2.25, 3.81, 40.53], [-5.1, 0.7, 40.15], [-12.13, 1.08, 40.14], [-7.32, 2.01, 39.48], [-0.29, 5.15, 39.48], [-10.25, 2.15, 38.39], [-3.23, 5.01, 38.39], [-8.7, 4.73, 38.32], [-1.68, 2.43, 38.32], [-13.15, 2.43, 38.12], [-6.12, 4.72, 38.12], [-11.59, 5.01, 38.04], [-4.58, 2.15, 38.04], [-0.48, 5.12, 36.91], [-7.5, 2.04, 36.91], [-2.67, 1.06, 36.31], [-9.69, 0.72, 36.31], [-12.57, 3.76, 35.89], [-5.54, 3.41, 35.89], [-2.98, 3.73, 35.84], [-10.0, 3.45, 35.75], [-12.08, 1.05, 35.52], [-5.11, 0.74, 35.43], [-0.54, 2.31, 35.3], [-7.6, 4.82, 35.35], [-0.25, 4.91, 33.91], [-7.26, 2.31, 34.04], [-2.8, 0.67, 33.74], [-9.76, 1.02, 33.73], [-11.87, 3.62, 33.39], [-4.78, 3.75, 33.4], [-2.22, 3.25, 33.45], [-9.27, 3.72, 33.24], [-12.2, 0.92, 32.89], [-5.19, 1.25, 32.74], [-0.33, 2.21, 32.04], [-7.22, 5.12, 32.45], [-3.16, 2.04, 31.2], [-10.15, 5.22, 31.19], [-2.15, 4.7, 31.41], [-8.16, 2.31, 31.21], [-5.99, 2.16, 29.12], [-13.47, 5.05, 31.06], [-4.82, 4.86, 30.83], [-11.53, 2.47, 30.92]], "relaxed_positions_A": [[-7.6, 0.84, 6.73], [-9.09, 1.3, 7.62], [-8.41, 2.68, 8.85], [-8.94, 5.3, 9.0], [-6.36, 1.24, 9.82], [-6.29, 3.91, 9.85], [-7.53, 2.62, 10.53], [-5.21, 5.28, 10.68], [-8.63, 3.98, 11.35], [-8.69, 1.3, 11.37], [-6.57, 2.54, 12.19], [-6.04, 5.24, 12.37], [-7.01, 1.25, 13.55], [-5.37, 1.57, 14.39], [-7.71, 2.97, 14.48], [-9.35, 3.29, 15.32], [-8.38, 4.67, 16.5], [-8.92, 2.01, 16.68], [-6.3, 3.3, 17.48], [-6.31, 0.62, 17.52], [-7.53, 4.66, 18.15], [-5.19, 1.94, 18.35], [-8.65, 0.62, 18.98], [-8.64, 3.31, 19.01], [-6.58, 4.59, 19.82], [-6.04, 1.94, 20.0], [-7.01, 3.32, 21.18], [-5.37, 3.63, 22.01], [-7.71, 5.04, 22.11], [-9.35, 5.35, 22.95], [-8.52, 1.39, 24.12], [-8.9, 4.08, 24.3], [-6.37, 0.02, 25.01], [-6.37, 2.59, 24.91], [-7.57, 1.32, 25.73], [-5.41, 3.88, 25.94], [-8.54, 2.73, 26.6], [-8.64, 0.01, 26.65], [-6.52, 1.41, 27.39], [-4.51, 3.68, 29.46], [-7.64, 4.54, 29.66], [-4.13, 1.22, 29.45], [-2.92, 0.84, 6.73], [-4.41, 1.3, 7.62], [-3.73, 2.68, 8.85], [-4.26, 5.3, 9.0], [-1.68, 1.24, 9.82], [-1.61, 3.91, 9.85], [-2.85, 2.62, 10.53], [-0.53, 5.28, 10.68], [-3.95, 3.98, 11.35], [-4.0, 1.3, 11.37], [-1.89, 2.54, 12.19], [-1.36, 5.24, 12.37], [-2.33, 1.25, 13.55], [-0.69, 1.57, 14.39], [-3.03, 2.97, 14.48], [-4.67, 3.29, 15.32], [-3.7, 4.67, 16.5], [-4.24, 2.01, 16.68], [-1.62, 3.3, 17.48], [-1.63, 0.62, 17.52], [-2.85, 4.66, 18.15], [-0.5, 1.94, 18.35], [-3.97, 0.62, 18.98], [-3.96, 3.31, 19.01], [-1.9, 4.59, 19.82], [-1.36, 1.94, 20.0], [-2.33, 3.32, 21.18], [-0.69, 3.63, 22.01], [-3.03, 5.04, 22.11], [-4.67, 5.35, 22.95], [-3.67, 1.34, 24.17], [-4.28, 4.12, 24.4], [-1.59, 5.35, 25.13], [-1.58, 2.7, 25.11], [-2.76, 1.39, 25.78], [-0.41, 3.99, 25.92], [-3.97, 2.58, 26.61], [-3.73, 5.31, 26.82], [-1.79, 1.3, 27.53], [-1.35, 3.92, 27.6], [-2.56, 5.16, 28.4], [-0.77, 0.83, 30.44], [-12.28, 0.84, 6.73], [-13.77, 1.3, 7.62], [-13.09, 2.68, 8.85], [-13.62, 5.3, 9.0], [-11.04, 1.24, 9.82], [-10.97, 3.91, 9.85], [-12.21, 2.62, 10.53], [-9.89, 5.28, 10.68], [-13.31, 3.98, 11.35], [-13.37, 1.3, 11.37], [-11.25, 2.54, 12.19], [-10.72, 5.24, 12.37], [-11.69, 1.25, 13.55], [-10.05, 1.57, 14.39], [-12.39, 2.97, 14.48], [-14.03, 3.29, 15.32], [-13.06, 4.67, 16.5], [-13.6, 2.01, 16.68], [-10.98, 3.3, 17.48], [-10.99, 0.62, 17.52], [-12.21, 4.66, 18.15], [-9.87, 1.94, 18.35], [-13.33, 0.62, 18.98], [-13.32, 3.31, 19.01], [-11.26, 4.59, 19.82], [-10.72, 1.94, 20.0], [-11.69, 3.32, 21.18], [-10.05, 3.63, 22.01], [-12.39, 5.04, 22.11], [-14.03, 5.35, 22.95], [-13.08, 1.33, 24.19], [-13.55, 4.04, 24.26], [-11.0, 5.3, 25.1], [-10.95, 2.63, 25.14], [-12.16, 1.31, 25.84], [-9.85, 3.99, 25.96], [-13.32, 2.67, 26.64], [-13.35, -0.02, 26.66], [-11.27, 1.24, 27.51], [-10.7, 3.89, 27.63], [-11.54, 5.18, 29.0], [-9.47, 1.96, 30.58], [-7.7, 5.2, 43.67], [-0.68, 2.1, 43.67], [-9.81, 1.27, 43.67], [-2.79, 0.66, 43.67], [-5.65, 3.62, 43.17], [-12.67, 3.68, 43.18], [-10.04, 3.89, 42.98], [-3.02, 3.41, 42.98], [-5.17, 0.89, 42.77], [-12.2, 1.03, 42.76], [-7.69, 2.32, 42.36], [-0.67, 4.98, 42.36], [-7.3, 4.83, 41.05], [-0.28, 2.47, 41.05], [-9.82, 0.77, 41.02], [-2.8, 1.16, 41.02], [-4.87, 3.47, 40.64], [-11.89, 3.83, 40.65], [-9.37, 3.42, 40.53], [-2.34, 3.88, 40.53], [-5.2, 0.77, 40.15], [-12.22, 1.16, 40.15], [-7.41, 2.08, 39.48], [-0.39, 5.22, 39.48], [-10.35, 2.22, 38.4], [-3.33, 5.08, 38.4], [-8.8, 4.8, 38.32], [-1.78, 2.5, 38.32], [-13.25, 2.5, 38.12], [-6.22, 4.79, 38.13], [-11.69, 5.08, 38.05], [-4.67, 2.22, 38.05], [-0.58, 5.19, 36.92], [-7.6, 2.11, 36.91], [-2.77, 1.13, 36.32], [-9.79, 0.79, 36.32], [-12.66, 3.83, 35.89], [-5.64, 3.48, 35.89], [-3.06, 3.81, 35.8], [-10.1, 3.52, 35.79], [-12.19, 1.11, 35.54], [-5.2, 0.8, 35.47], [-0.65, 2.39, 35.25], [-7.71, 4.89, 35.42], [-0.35, 4.99, 33.94], [-7.37, 2.37, 34.1], [-2.87, 0.81, 33.68], [-9.84, 1.04, 33.78], [-11.97, 3.66, 33.36], [-4.89, 3.9, 33.37], [-2.32, 3.38, 33.37], [-9.4, 3.72, 33.26], [-12.31, 1.0, 32.9], [-5.31, 1.33, 32.84], [-0.45, 2.24, 31.9], [-7.33, 5.09, 32.54], [-3.67, 2.58, 31.12], [-10.01, 5.41, 31.24], [-2.01, 4.95, 31.42], [-7.61, 2.14, 31.24], [-5.78, 2.2, 28.93], [-13.26, 4.93, 31.03], [-5.13, 5.25, 30.73], [-11.47, 2.45, 30.9]], "largest_force_eV_per_A": 0.137}, "notes_on_the_results": {"warnings": ["Te₂O₅'s bare levels, and so the dipole, are those of its partly filled plane, and may be far from a real surface's. So may the line-up, where the crystals hardly bond.", "The joined cell has rearranged, moving an atom of O in Te₂O₅ by 2.4 Å and an atom of Nb in Nb₃Si by 2.0 Å, and another search could end elsewhere.", "The crystals have begun to react or mix, and the values include that. These atoms have lost at least half of their shortest bonds to their own crystal, and are bonded to the other: 4 O of Te₂O₅ (from Te to Nb) and 1 Te of Te₂O₅ (from O to Nb)."]}, "run_times": ["structure search with the learned potential PET-MAD and D3 (190 atoms): 807 s on 16 vCPUs (AMD EPYC).", "r²SCAN+rVV10 potentials and edges of a bulk crystal in our DFT code (14 atoms): 13 s on 16 vCPUs (AMD EPYC).", "HSE06 band edges of a bulk crystal in our DFT code (14 atoms): 17 s on 16 vCPUs (AMD EPYC).", "r²SCAN+rVV10 relaxation of a slab in our DFT code, 4 runs (64 to 190 atoms): 261 to 3,858 s each on 16 vCPUs (Intel Xeon).", "r²SCAN+rVV10 single point of a slab in our DFT code, 3 runs (64 to 190 atoms): 72 to 485 s each on 16 vCPUs (Intel Xeon)."]}